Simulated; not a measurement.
{"reaction": "Ga(C2H5)3 + CH3C(O)OH → Ga(CH3C(O)O)(C2H5)2 + C2H6", "what": "Protolysis in the gas: the CH3C(O)O of CH3C(O)OH takes the place of C2H5 on Ga, and that leaves with its H.", "abbreviations": {"CH3C(O)O": "acetate"}, "about": "One reaction of two uncharged molecules in the gas. The first is a precursor for atomic layer or chemical vapour deposition, a fragment of one or the product of its earlier exchanges, and the other a co-reactant, etchant, by-product or radical that it may meet. Such reactions run where doses overlap, and are only analogues of those on a surface. The reaction was listed by rule, so the same pair may react faster in another way, and its molecules may never have been made. Each is taken as a monomer, though some, such as BH3 and many of Al's, dimerise. Formulas show which atoms are joined, and no multiple bonds.", "method": {"program": "PySCF 2.15.1, in Gaussian basis sets with density fitting. Elements beyond Kr have scalar-relativistic core potentials, and lighter ones no relativity.", "search": "The learned potential OrbMol-v2 searched each molecule's shapes, conformers and spins. It sought the path from random guesses with the bonds half made, and by drawing the free molecules together, and followed each saddle down on both sides. Isomers of one complex are taken to interconvert freely.", "structures": "The lowest few forms of each molecule and the lowest path's saddles were relaxed in ωB97X-D3(BJ), in def2-TZVP with def2-SVP on C and H. So were that path's intermediates, and the reactants' complex and the deepest one where the potential binds them by over 34 kJ/mol, in one whole spin. That functional also gave the harmonic vibrations (by finite differences), the dipoles, the Mayer bond orders and the Hirshfeld charges, whose free atoms are spherical, spin-restricted Hartree–Fock ones.", "energies": "Single points on those structures in def2-TZVPD, with no counterpoise correction. ωB97M-V is the main method, and each molecule has the spin that is lowest in it. Open shells are unrestricted, and so is a singlet saddle, pair's complex or molecule with a partly filled d shell, where ωB97X-D3(BJ) finds that lower. Those states were tested for stability only in that functional, from which the others start. The d⁰ molecules of Cr, Ru and Os were tested too, unless a doubt says otherwise, but are taken as open shells only where all four functionals prefer that by 8 kJ/mol or more, since exact exchange favours it. Other singlet molecules are restricted and untested. r²SCAN has no exact exchange, and usually puts barriers too low. Spin–orbit coupling is left out, but for the levels of free O, OH and halogen atoms, which are from separate first-order PBE0 runs in our DFT code.", "CCSD(T)": "On restricted Hartree–Fock orbitals with a frozen core, in def2-TZVPP, plus MP2's change on going to def2-QZVPP. It isn't extrapolated to a complete basis. Transition metals' outer s and p shells, and the d shells of Ga to Br and In to I, are correlated in these valence bases with no counterpoise correction, which overbinds their saddles and complexes (by up to 26 kJ/mol, or 39%, in a few tests in MP2).", "thermal_terms": "Ideal gases at 1 bar, of rigid rotors with unscaled harmonic vibrations, each in one conformer. The entropy of modes under about 100 cm⁻¹ is damped by Grimme's formula. All the methods share these terms.", "rates": "Transition-state theory from the free reactants over each saddle, with Eckart's tunnelling. That is in series with their meeting, as hard spheres 5 Å across, and with the products' parting, by detailed balance with such a meeting (or for a single product, with its falling apart at kT/h). They're forward rates, in the limit of high pressure, with any complex in a steady state. An error of 10 kJ/mol changes one eightfold at 300 °C. The shared entropies' error can be tenfold too, and isn't in the spread."}, "known_errors": ["Against measurements on small molecules, ωB97M-V missed three of our five marks. Its reaction enthalpies are off by 7 kJ/mol on average (8%) in 27 cases with no transition metal, which passed, and by 20 (24%) in 14 with one, which missed. Its 16 rates of abstraction are off threefold on average, which passed. Its 12 other rates are off twentyfold, and their changes between like cases by 106%, which missed. The worst are its only two of transition metals: Ti(NMe2)4 with NH3 is ten million times too slow, for no known reason, and Fe(CO)4 with H2, which changes spin, 20,000 times too fast. Its 20 activation energies are off by 7 kJ/mol (42%), which missed. In that order CCSD(T), which lacks that Ti case, is off by 6%, 16%, elevenfold, eightfold and 21%. Four more cases have no calculated rate. Nearly all the rates are of silanes and germanes, and none is of Mo, W, Ru, Rh or Ir, nor of an exchange between centres, a silylation, an addition to an oxo or a transfer of O.", "In 47 random cases with a rate, most of them small, a separate search from other random starts gave one over ten times higher in 1 (2%), by 300,000 times, and over ten times lower in 2.", "DFT refines only the potential's lowest saddle for a stage, unless that fails. "], "molecules": {"Ga(C2H5)3": {"spin": "singlet", "reacting_bonds": ["Ga–C 1.98 Å, order 1.01"], "charges_e": ["Ga +0.50"], "dipole_D": 0.0, "symmetry_number": 3}, "CH3C(O)OH": {"spin": "singlet", "reacting_bonds": ["H–O 0.97 Å, order 0.95"], "dipole_D": 1.77, "symmetry_number": 1}, "Ga(CH3C(O)O)(C2H5)2": {"spin": "singlet", "reacting_bonds": ["Ga–O 2.04 Å, order 0.51; summed over that group's 2 donor atoms, 1.02"], "charges_e": ["Ga +0.52"], "dipole_D": 0.68, "symmetry_number": 2}, "C2H6": {"spin": "singlet", "reacting_bonds": ["H–C 1.10 Å, order 0.98"], "dipole_D": 0.0, "symmetry_number": 6}}, "reaction_enthalpy_at_298_K_kJ_mol": {"ωB97M-V": -169.5, "PW6B95-D3(BJ)": -173.3, "PBE0-D3(BJ)": -163.0, "r²SCAN-D4": -176.2, "CCSD(T)": -170.3, "range": "13.2 kJ/mol, 8% of their mean size", "signs": "agree"}, "of_which_zero_point_kJ_mol": 3.2, "reaction_entropy_at_298_K_J_mol_K": -36.8, "ωB97M-V_reaction_free_energy_at_1_bar_kJ_mol": {"100 °C": -155.9, "200 °C": -152.5, "300 °C": -149.0, "400 °C": -145.5}, "paths": [{"whole_spin": "singlet", "tries": 208, "path": "The lowest found. A lower one may exist.", "stages": [{"saddle_between": "the reactants' complex and the products' complex, by descents on the potential, whose saddle is like this one", "imaginary_mode_cm-1": "1188i", "enthalpy_over_the_free_reactants_at_298_K_kJ_mol": {"ωB97M-V": -38.2, "PW6B95-D3(BJ)": -35.0, "PBE0-D3(BJ)": -45.2, "r²SCAN-D4": -58.1, "range": "23.1 kJ/mol, 52% of their mean size", "signs": "agree"}, "of_which_zero_point_kJ_mol": -3.0, "entropy_at_298_K_J_mol_K": -190.3, "parting": ["Ga–C 2.17 Å, order 0.58", "H–O 1.21 Å, order 0.50"], "forming": ["Ga–O 2.01 Å, order 0.52", "H–C 1.45 Å, order 0.40"], "charge_on_the_first_reactants_atoms_e": 0.01, "structure_Å": "Ga 0.00 0.00 0.00; C 1.42 -0.42 1.30; H 2.28 -0.88 0.77; H 1.04 -1.20 1.98; C 1.88 0.80 2.11; H 1.04 1.26 2.65; H 2.31 1.58 1.46; H 2.65 0.54 2.85; C 0.84 1.49 -1.33; H 0.72 2.09 -0.41; H 0.32 2.11 -2.08; C 2.33 1.36 -1.67; H 2.47 0.80 -2.61; H 2.87 0.81 -0.89; H 2.82 2.34 -1.79; C -1.87 0.51 0.37; H -2.30 -0.21 1.09; H -1.87 1.48 0.90; C -2.76 0.59 -0.88; H -2.81 -0.38 -1.40; H -3.79 0.89 -0.64; H -2.37 1.32 -1.61; C -0.59 -2.67 -3.25; H -0.13 -2.57 -4.24; H -1.69 -2.70 -3.38; H -0.28 -3.61 -2.76; C -0.26 -1.49 -2.38; O -0.18 -1.65 -1.13; O -0.11 -0.36 -2.94; H 0.21 0.42 -2.08"}], "lowest_complexes_found": [{"what": "the reactants' complex", "enthalpy_over_the_free_reactants_at_298_K_kJ_mol": {"ωB97M-V": -59.3, "PW6B95-D3(BJ)": -52.5, "PBE0-D3(BJ)": -56.2, "r²SCAN-D4": -63.0, "range": "10.5 kJ/mol, 18% of their mean size", "signs": "agree"}, "entropy_at_298_K_J_mol_K": -168.0, "parting": ["Ga–C 2.02 Å, order 0.89", "H–O 0.98 Å, order 0.91"], "forming": ["Ga–O 2.17 Å, order 0.30", "H–C 2.04 Å, order 0.08"], "charge_on_the_first_reactants_atoms_e": -0.19}]}], "rates": {"°C": [100, 200, 300, 400], "log10_rate_constant_cm3_per_molecule_and_s": {"ωB97M-V": [-11.0, -12.0, -12.5, -12.9], "PW6B95-D3(BJ)": [-11.5, -12.3, -12.8, -13.2], "PBE0-D3(BJ)": [-10.1, -11.2, -11.9, -12.4], "r²SCAN-D4": [-9.5, -9.9, -10.7, -11.4], "range": [2.0, 2.4, 2.1, 1.8]}, "ωB97M-V_log10_chance_per_collision": [-1.6, -2.5, -3.2, -3.6], "ωB97M-V_limited_at_300_°C_by": "a saddle", "ωB97M-V_tunnelling_factor_at_the_highest_saddle": [1.0, 1.0, 1.0, 1.0]}, "doubts": ["Some of these results are doubtful; see the notes after them."], "notes_on_the_results": {"doubts": ["Its highest saddle lies below the free reactants in electronic energy, where transition-state theory overstates the rate. No barrier was sought on the way into the complex before it."]}, "run_times": ["search over shapes, conformers and spins, with the learned potential OrbMol-v2, 4 runs (8 to 22 atoms): 12 to 62 s each on 4 vCPUs (AMD EPYC, Intel Xeon).", "ωB97X-D3(BJ) relaxations and vibrations, and single points in four functionals, in PySCF, 2 runs (22 atoms): 920 to 2,981 s each on 8 vCPUs (AMD EPYC, Intel Xeon).", "ωB97X-D3(BJ) relaxations and vibrations, and single points in four functionals, in PySCF, 2 runs (8 atoms): 34 to 142 s each on 4 vCPUs (AMD EPYC).", "search for a reaction's path, with the learned potential OrbMol-v2, 2 runs (30 atoms): 894 to 1,402 s each on 16 vCPUs (AMD EPYC, Intel Xeon).", "ωB97X-D3(BJ) saddle search and vibrations, and single points in four functionals, in PySCF (30 atoms): 2,448 s on 16 vCPUs (AMD EPYC).", "ωB97X-D3(BJ) relaxation of a complex, its vibrations, and single points in four functionals, in PySCF (30 atoms): 3,528 s on 16 vCPUs (AMD EPYC).", "CCSD(T) in a triple-zeta basis, and MP2 in that and a quadruple-zeta one, in PySCF, 2 runs (22 atoms): 4,328 to 9,936 s each on 32 vCPUs (AMD EPYC).", "CCSD(T) in a triple-zeta basis, and MP2 in that and a quadruple-zeta one, in PySCF (8 atoms): 94 s on 8 vCPUs (AMD EPYC).", "CCSD(T) in a triple-zeta basis, and MP2 in that and a quadruple-zeta one, in PySCF (8 atoms): 32 s on 4 vCPUs (Intel Xeon)."]}